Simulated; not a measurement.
{"material": "R-3m PtTe(0001) on Pnma SrCaGe(100)", "family": "metals on semiconductors and insulators", "design": {"substrate": "SrCaGe", "film": "PtTe", "fit": 1}, "method": "One abrupt interface between two stoichiometric slabs in vacuum, at 0 K, with the film strained to the substrate. Indices are on the axes of each space group's standard setting. Each crystal was relaxed beforehand in r²SCAN+rVV10 in VASP. The learned potential PET-MAD ranked its faces and endings, and with D3 chose the arrangement, and but for magnetic metals and some other magnets set the film's thinning and inner displacements and each slab's far face, which DFT holds as they are. r²SCAN+rVV10 in our DFT code (PAW, 480 eV, dipole correction) relaxed up to 6 Å on each side of the interface, and the same atoms of each slab alone, for up to three pairs of endings. The values are those of the pair with the highest work of separation less the cost of its two cuts, which is the potential's less what the bare slabs gain in DFT. Band edges are those of the unstrained bulk crystals in HSE06, plus any spin–orbit shift from r²SCAN in VASP, lined up by the atoms' potentials in each slab's middle, and followed to the interface along any field there.", "check_against_measurements": {"summary": "The barriers were compared with published measurements on 249 pairs, whatever face was measured and with a pair's two barriers related by its measured gap, and were 0.45 eV off for electrons and 0.53 for holes (root mean square), with the largest misses on wide gaps. Their differences between two substrates under one metal beat predicting none, though for electrons only narrowly without the gaps of over 5 eV, but those between two metals on one substrate didn't: they were 0.44 eV off against 0.38, though 70% of those measured at 0.2 eV or more had the right sign. The works were compared with those of 62 pairs, mostly from liquid drops on ceramics or glass and then raised by 28% (the median by which the solid metals' calculated surface energies exceed their liquids' measured surface tensions), and were 0.76 J/m² too high on average, most of all on nitrides, SiC and diamond, and their differences were worse than predicting none (1.04 against 0.54 J/m²). The dipole is unchecked. Where two metals' barriers were calculated to differ by 0.65 eV or more, the measured difference was typically a third of that, so a ranking of metals is the calculation's, and may not hold in real contacts. The 25 electron barriers that were calculated at 0.6 eV or less, with 1.5 eV or more for holes, were 0.5 eV too low on average. About a fifth of the library was added after this comparison: most of its magnets, ordered alloys and semimetals, every crystal of over 24 atoms, and those with Pr, Nd or a noble gas. Eleven electron barriers with those metals, seven of them Cr's, were then 0.77 eV off, or 0.43 without Cr on BN, which was 2.2 eV too low. Three more were stopped unfinished.", "properties": {"electron barrier": {"bar": "missed, with an error in a change of substrate of 0.63 eV, against a bar of 0.40 and 1.31 for predicting no change", "least_change_taken_as_resolved": "0.65 eV"}, "hole barrier": {"bar": "missed, with an error in a change of substrate of 0.80 eV, against a bar of 0.40 and 1.71 for predicting no change", "least_change_taken_as_resolved": "0.8 eV"}}, "failed": {"a barrier's change between two metals on one substrate": "an error of 0.44 eV, against a bar of 0.40 and 0.38 for predicting no change", "work of separation": "an error in a change of 1.04 J/m², against a bar of 0.45 and 0.54 for predicting no change"}}, "known_limit": "Against measurements of liquid metals on crystals with a gap, this method's works of separation did worse than predicting no change. They are those of ideal, clean faces, and can be many times the measured ones, above all on diamond, SiC and nitrides.", "warnings": ["Nothing tests how far the two crystals would react in time, or whether this interface could be grown. Other faces, endings or oxygen contents can give very different values."], "caution": "Some of these results are doubtful; see the notes after them.", "substrate": {"formula": "SrCaGe", "space_group": "Pnma", "lattice_lengths_A": [8.089, 4.923, 9.116], "face": "(100)", "cells_in_the_ending": 1, "outer_planes_before_relaxing": "Sr, Ca at 1.0 Å, Ge₂ at 1.8 Å, Ca at 2.7 Å", "on_the_relaxed_bare_face": "each element's outermost atom lies at a depth of 0.0 Å for Sr, 0.6 Å for Ca and 1.3 Å for Ge", "hse06_gap_eV": 0.86, "r2scan_rvv10_gap_without_spin_orbit_coupling_eV": 0.73, "spin_orbit_coupling_included": true, "bare_ionisation_energy_eV": 2.44, "bare_electron_affinity_eV": 1.59}, "film": {"formula": "PtTe", "space_group": "R-3m", "lattice_lengths_A": [3.96, 3.96, 20.328], "face": "(0001)", "cells_in_the_ending": 1, "outer_planes_before_relaxing": "Te, Pt at 1.2 Å, Pt at 2.7 Å", "on_the_relaxed_bare_face": "each element's outermost atom lies at a depth of 0.0 Å for Te and 1.2 Å for Pt", "note": "The lattice lengths are the unstrained crystal's, and the bare levels the strained film's.", "bare_work_function_eV": 4.74}, "fit": "10 cells of PtTe(0001) on 3 of SrCaGe(100), with [41-50] along [011], in 134.6 Å² and 188 atoms; the film is strained by +3.9% and −4.6% in the plane and +1.2% along its normal", "values": {"electron_barrier_eV": 0.76, "hole_barrier_eV": 0.1, "work_of_separation_J_per_m2": 0.93, "shortest_distance_across_A": 3.14, "interface_dipole_eV": 2.4}, "standard_errors": {"electron_barrier_eV": 0.2, "hole_barrier_eV": 0.2, "interface_dipole_eV": 0.2}, "definitions": {"electron_barrier_eV": "The substrate's conduction edge less the Fermi level.", "hole_barrier_eV": "The Fermi level less the substrate's valence edge.", "work_of_separation_J_per_m2": "The energy to part the interface into two relaxed slabs, with the film still strained.", "shortest_distance_across_A": "The shortest distance between an atom of the substrate and one of the film.", "interface_dipole_eV": "How far joining raises the film's levels against the substrate's, from where a common vacuum level puts them.", "standard_errors": "Rough allowances for tied endings, a field in a slab, charge in r²SCAN's bands or a semimetal's gap on the k-mesh. They aren't statistical, and leave out the method's own error."}, "search": ["the learned potential PET-MAD, with D3's dispersion, relaxed 32 placings, and has a work of separation of 1.03 J/m² for this one", "SrCaGe ends, before relaxing and in one cell of its face, in Sr, Ca at 1.0 Å, Ge₂ at 1.8 Å, Ca at 2.7 Å", "PtTe ends, before relaxing and in one cell of its face, in Te, Pt at 1.2 Å, Pt at 2.7 Å"], "other_endings": [], "bonding": "shortest distance across 3.14 Å (Te–Sr, the film's atom first); contacts within 1.17 times their covalent radii and 0.7 Å of both atoms' shortest: Te–Sr 6.7 per nm² at 3.14–3.71 Å, Te–Ca 5.2 per nm² at 3.26–3.40 Å, Pt–Sr 1.5 per nm² at 3.56–3.65 Å, Pt–Ca 0.7 per nm² at 3.57 Å", "structure": {"cell_A": [[4.923, 9.116, 0.0], [-9.845, 9.116, 0.0], [0.0, 0.0, 50.4]], "symbols": "Sr Ca Ge Ge Ca Sr Sr Ca Ge Ge Ca Sr Sr Ca Ge Ge Ca Sr Sr Ca Ge Ge Ca Sr Sr Ca Ge Ge Ca Sr Sr Ca Ge Ge Ca Sr Sr Ca Ge Ge Ca Sr Sr Ca Ge Ge Ca Sr Sr Ca Ge Ge Ca Sr Sr Ca Ge Ge Ca Sr Sr Ca Ge Ge Ca Sr Sr Ca Ge Ge Ca Sr Sr Ca Ge Ge Ca Sr Sr Ca Ge Ge Ca Sr Sr Ca Ge Ge Ca Sr Sr Ca Ge Ge Ca Sr Sr Ca Ge Ge Ca Sr Sr Ca Ge Ge Ca Sr Te Pt Pt Te Te Pt Pt Te Te Pt Pt Te Te Pt Pt Te Te Pt Pt Te Te Pt Pt Te Te Pt Pt Te Te Pt Pt Te Te Pt Pt Te Te Pt Pt Te Te Pt Pt Te Te Pt Pt Te Te Pt Pt Te Te Pt Pt Te Te Pt Pt Te Te Pt Pt Te Te Pt Pt Te Te Pt Pt Te Te Pt Pt Te Te Pt Pt Te", "substrate_atoms": 108, "positions_from_the_learned_potential_A": [[-3.69, 16.55, 6.93], [-3.7, 12.78, 7.57], [-1.23, 14.71, 8.15], [-3.69, 10.08, 8.77], [-6.15, 8.57, 9.33], [-1.23, 12.04, 10.29], [-3.69, 15.33, 10.67], [-3.69, 9.79, 11.75], [-6.15, 8.15, 12.38], [-3.69, 12.71, 12.65], [-1.23, 14.35, 13.34], [-1.23, 10.75, 14.36], [-3.69, 16.6, 14.71], [-3.69, 13.0, 15.73], [-1.23, 14.64, 16.42], [-3.69, 10.08, 16.69], [-6.15, 8.44, 17.38], [-1.23, 12.04, 18.4], [-3.69, 15.3, 18.75], [-3.69, 9.79, 19.77], [-6.15, 8.15, 20.47], [-3.69, 12.71, 20.74], [-1.23, 14.35, 21.43], [-1.23, 10.75, 22.45], [-3.69, 16.6, 22.8], [-3.69, 13.0, 23.82], [-1.23, 14.64, 24.51], [-3.69, 10.08, 24.78], [-6.15, 8.45, 25.43], [-1.26, 12.08, 26.64], [-3.7, 15.25, 26.96], [-3.7, 9.64, 27.95], [-6.14, 7.98, 28.35], [-3.71, 12.61, 28.82], [-1.39, 14.55, 29.99], [-0.93, 10.61, 30.39], [1.23, 7.44, 6.93], [1.23, 3.66, 7.57], [-6.15, 14.71, 8.15], [-8.61, 10.08, 8.77], [3.69, 8.57, 9.33], [-6.15, 12.04, 10.29], [1.23, 6.22, 10.67], [-8.62, 9.79, 11.75], [3.69, 8.15, 12.38], [1.23, 3.59, 12.65], [-6.15, 14.35, 13.34], [-6.15, 10.75, 14.36], [1.23, 7.48, 14.71], [1.23, 3.88, 15.73], [-6.15, 14.64, 16.42], [-8.61, 10.08, 16.69], [3.69, 8.44, 17.38], [-6.15, 12.04, 18.4], [1.23, 6.19, 18.75], [-8.61, 9.79, 19.77], [3.69, 8.15, 20.47], [1.23, 3.59, 20.74], [-6.15, 14.35, 21.43], [-6.15, 10.75, 22.45], [1.23, 7.48, 22.8], [1.23, 3.88, 23.82], [-6.15, 14.64, 24.51], [-8.61, 10.08, 24.78], [3.68, 8.42, 25.43], [-6.12, 12.08, 26.57], [1.16, 6.15, 27.15], [-8.64, 9.57, 27.89], [3.68, 8.04, 28.35], [1.35, 3.39, 28.69], [-6.04, 14.61, 30.01], [-6.33, 10.72, 30.29], [-3.69, 7.44, 6.93], [-3.7, 3.66, 7.57], [-1.23, 5.6, 8.15], [1.23, 10.08, 8.77], [-1.23, 8.57, 9.33], [-1.23, 2.92, 10.29], [-3.69, 6.22, 10.67], [1.23, 9.79, 11.75], [-1.23, 8.15, 12.38], [-3.69, 3.59, 12.65], [-1.23, 5.23, 13.34], [-1.23, 1.63, 14.36], [-3.69, 7.48, 14.71], [-3.69, 3.88, 15.73], [-1.23, 5.52, 16.42], [1.23, 10.08, 16.69], [-1.23, 8.44, 17.38], [-1.23, 2.93, 18.4], [-3.69, 6.19, 18.75], [1.23, 9.79, 19.77], [-1.23, 8.15, 20.47], [-3.69, 3.59, 20.74], [-1.23, 5.23, 21.43], [-1.23, 1.63, 22.45], [-3.69, 7.48, 22.8], [-3.69, 3.88, 23.82], [-1.23, 5.52, 24.51], [1.23, 10.08, 24.78], [-1.23, 8.45, 25.41], [-1.2, 3.02, 26.59], [-3.73, 6.16, 26.9], [1.3, 9.68, 27.81], [-1.21, 8.14, 28.31], [-3.71, 3.57, 28.8], [-2.09, 6.09, 30.3], [-1.16, 2.09, 30.31], [-3.48, 9.55, 43.47], [-1.75, 8.06, 42.23], [-3.98, 7.47, 40.74], [-2.25, 5.98, 39.47], [-1.6, 8.11, 36.72], [-3.8, 7.51, 35.45], [-3.04, 9.7, 34.05], [-1.35, 8.2, 32.74], [-4.47, 13.19, 43.47], [-2.74, 11.7, 42.23], [-4.97, 11.12, 40.74], [-3.24, 9.63, 39.47], [-2.53, 11.75, 36.76], [-4.76, 11.2, 35.5], [-4.08, 13.4, 34.07], [-2.39, 11.92, 32.84], [-6.44, 6.81, 43.47], [-4.71, 5.32, 42.23], [-2.01, 13.85, 40.74], [-0.28, 12.37, 39.47], [-4.5, 5.35, 36.71], [-1.81, 13.92, 35.49], [-6.04, 6.92, 33.98], [-4.34, 5.44, 32.67], [1.44, 4.99, 43.47], [-6.67, 12.62, 42.23], [0.94, 2.92, 40.74], [-7.17, 10.54, 39.47], [-6.53, 12.69, 36.73], [1.14, 2.98, 35.42], [1.83, 5.16, 33.96], [-6.24, 12.83, 32.78], [-5.45, 16.84, 43.47], [-3.72, 15.35, 42.23], [-5.95, 14.77, 40.74], [-4.22, 13.28, 39.47], [-3.57, 15.43, 36.71], [-5.81, 14.87, 35.47], [-5.04, 16.96, 33.95], [-3.31, 15.48, 32.65], [-7.42, 10.46, 43.47], [-5.69, 8.97, 42.23], [-7.92, 8.38, 40.74], [-6.19, 6.9, 39.47], [-5.52, 9.02, 36.73], [-7.72, 8.45, 35.44], [-6.94, 10.6, 33.98], [-5.19, 9.05, 32.79], [0.45, 8.63, 43.47], [2.19, 7.15, 42.23], [-0.04, 6.56, 40.74], [1.69, 5.07, 39.47], [2.3, 7.23, 36.71], [0.11, 6.61, 35.43], [0.88, 8.73, 33.97], [2.62, 7.28, 32.65], [-1.52, 2.25, 43.47], [0.22, 0.76, 42.23], [2.91, 9.3, 40.74], [-5.2, 16.92, 39.47], [0.39, 0.82, 36.7], [3.12, 9.35, 35.41], [-1.05, 2.37, 33.9], [-9.1, 9.96, 32.7], [-0.53, 12.28, 43.47], [1.2, 10.79, 42.23], [-1.03, 10.21, 40.74], [0.7, 8.72, 39.47], [1.42, 10.85, 36.73], [-0.79, 10.26, 35.48], [-0.12, 12.41, 34.0], [1.59, 10.9, 32.76], [-2.5, 5.9, 43.47], [-0.77, 4.41, 42.23], [-3.0, 3.83, 40.74], [-1.27, 2.34, 39.47], [-0.59, 4.45, 36.7], [-2.77, 3.86, 35.41], [-2.11, 6.01, 33.94], [-0.34, 4.56, 32.64]], "relaxed_positions_A": [[-3.69, 16.55, 6.93], [-3.7, 12.78, 7.57], [-1.23, 14.71, 8.15], [-3.69, 10.08, 8.77], [-6.15, 8.57, 9.33], [-1.23, 12.04, 10.29], [-3.69, 15.33, 10.67], [-3.69, 9.79, 11.75], [-6.15, 8.15, 12.38], [-3.69, 12.71, 12.65], [-1.23, 14.35, 13.34], [-1.23, 10.75, 14.36], [-3.69, 16.6, 14.71], [-3.69, 13.0, 15.73], [-1.23, 14.64, 16.42], [-3.69, 10.08, 16.69], [-6.15, 8.44, 17.38], [-1.23, 12.04, 18.4], [-3.69, 15.3, 18.75], [-3.69, 9.79, 19.77], [-6.15, 8.15, 20.47], [-3.69, 12.71, 20.74], [-1.23, 14.35, 21.43], [-1.23, 10.75, 22.45], [-3.69, 16.6, 22.8], [-3.69, 13.0, 23.82], [-1.23, 14.64, 24.51], [-3.69, 10.08, 24.78], [-6.16, 8.42, 25.44], [-1.25, 12.04, 26.6], [-3.69, 15.23, 26.97], [-3.7, 9.65, 27.97], [-6.16, 8.02, 28.38], [-3.7, 12.59, 28.88], [-1.41, 14.59, 30.01], [-0.91, 10.62, 30.42], [1.23, 7.44, 6.93], [1.23, 3.66, 7.57], [-6.15, 14.71, 8.15], [-8.61, 10.08, 8.77], [3.69, 8.57, 9.33], [-6.15, 12.04, 10.29], [1.23, 6.22, 10.67], [-8.62, 9.79, 11.75], [3.69, 8.15, 12.38], [1.23, 3.59, 12.65], [-6.15, 14.35, 13.34], [-6.15, 10.75, 14.36], [1.23, 7.48, 14.71], [1.23, 3.88, 15.73], [-6.15, 14.64, 16.42], [-8.61, 10.08, 16.69], [3.69, 8.44, 17.38], [-6.15, 12.04, 18.4], [1.23, 6.19, 18.75], [-8.61, 9.79, 19.77], [3.69, 8.15, 20.47], [1.23, 3.59, 20.74], [-6.15, 14.35, 21.43], [-6.15, 10.75, 22.45], [1.23, 7.48, 22.8], [1.23, 3.88, 23.82], [-6.15, 14.64, 24.51], [-8.61, 10.08, 24.78], [3.67, 8.4, 25.44], [-6.13, 12.05, 26.54], [1.14, 6.14, 27.15], [-8.65, 9.6, 27.88], [3.66, 8.06, 28.39], [1.36, 3.41, 28.75], [-6.05, 14.6, 30.02], [-6.34, 10.71, 30.33], [-3.69, 7.44, 6.93], [-3.7, 3.66, 7.57], [-1.23, 5.6, 8.15], [1.23, 10.08, 8.77], [-1.23, 8.57, 9.33], [-1.23, 2.92, 10.29], [-3.69, 6.22, 10.67], [1.23, 9.79, 11.75], [-1.23, 8.15, 12.38], [-3.69, 3.59, 12.65], [-1.23, 5.23, 13.34], [-1.23, 1.63, 14.36], [-3.69, 7.48, 14.71], [-3.69, 3.88, 15.73], [-1.23, 5.52, 16.42], [1.23, 10.08, 16.69], [-1.23, 8.44, 17.38], [-1.23, 2.93, 18.4], [-3.69, 6.19, 18.75], [1.23, 9.79, 19.77], [-1.23, 8.15, 20.47], [-3.69, 3.59, 20.74], [-1.23, 5.23, 21.43], [-1.23, 1.63, 22.45], [-3.69, 7.48, 22.8], [-3.69, 3.88, 23.82], [-1.23, 5.52, 24.51], [1.23, 10.08, 24.78], [-1.22, 8.42, 25.43], [-1.21, 2.99, 26.54], [-3.73, 6.15, 26.92], [1.29, 9.71, 27.81], [-1.2, 8.15, 28.36], [-3.69, 3.58, 28.82], [-2.07, 6.03, 30.31], [-1.16, 2.05, 30.32], [-3.37, 9.54, 43.47], [-1.63, 8.05, 42.22], [-3.86, 7.47, 40.73], [-2.13, 5.98, 39.47], [-1.6, 8.11, 36.71], [-3.77, 7.5, 35.43], [-3.04, 9.69, 34.02], [-1.34, 8.2, 32.72], [-4.35, 13.19, 43.47], [-2.62, 11.7, 42.22], [-4.85, 11.12, 40.73], [-3.12, 9.63, 39.47], [-2.54, 11.74, 36.75], [-4.76, 11.18, 35.49], [-4.08, 13.4, 34.1], [-2.44, 11.93, 32.82], [-6.32, 6.81, 43.47], [-4.59, 5.32, 42.22], [-1.89, 13.85, 40.73], [-0.16, 12.36, 39.47], [-4.47, 5.34, 36.68], [-1.8, 13.9, 35.5], [-6.03, 6.9, 33.98], [-4.35, 5.42, 32.63], [1.56, 4.99, 43.47], [-6.56, 12.61, 42.22], [1.06, 2.91, 40.73], [-7.06, 10.54, 39.47], [-6.52, 12.67, 36.71], [1.15, 2.96, 35.4], [1.84, 5.16, 33.98], [-6.23, 12.84, 32.78], [-5.33, 16.84, 43.47], [-3.6, 15.35, 42.22], [-5.83, 14.76, 40.73], [-4.1, 13.27, 39.47], [-3.55, 15.42, 36.69], [-5.81, 14.87, 35.5], [-5.03, 16.96, 33.96], [-3.32, 15.47, 32.66], [-7.3, 10.45, 43.47], [-5.57, 8.97, 42.22], [-7.8, 8.38, 40.73], [-6.07, 6.89, 39.47], [-5.5, 9.01, 36.71], [-7.7, 8.45, 35.43], [-6.93, 10.59, 33.93], [-5.19, 9.01, 32.77], [0.57, 8.63, 43.47], [2.3, 7.14, 42.22], [0.08, 6.56, 40.73], [1.81, 5.07, 39.47], [2.28, 7.24, 36.69], [0.09, 6.61, 35.42], [0.88, 8.74, 33.96], [2.62, 7.29, 32.65], [-1.4, 2.25, 43.47], [0.34, 0.76, 42.22], [3.03, 9.29, 40.73], [-5.09, 16.92, 39.47], [0.39, 0.81, 36.67], [3.12, 9.36, 35.41], [-1.04, 2.36, 33.86], [-9.11, 9.94, 32.68], [-0.41, 12.28, 43.47], [1.32, 10.79, 42.22], [-0.91, 10.2, 40.73], [0.82, 8.72, 39.47], [1.41, 10.85, 36.71], [-0.81, 10.26, 35.47], [-0.13, 12.4, 33.97], [1.58, 10.9, 32.74], [-2.38, 5.9, 43.47], [-0.65, 4.41, 42.22], [-2.88, 3.82, 40.73], [-1.15, 2.34, 39.47], [-0.59, 4.44, 36.66], [-2.76, 3.85, 35.38], [-2.1, 5.99, 33.88], [-0.3, 4.54, 32.61]], "largest_force_eV_per_A": 0.015}, "notes_on_the_results": {"warnings": ["The Fermi level has reached r²SCAN's own valence band, whose carriers hold it back, so the barriers are less sure. The edges are read just behind the relaxed atoms.", "The joined cell has rearranged, moving an atom of Ca in SrCaGe by 1.4 Å, and another search could end elsewhere."]}, "run_times": ["structure search with the learned potential PET-MAD and D3 (188 atoms): 194 s on 16 vCPUs (AMD EPYC).", "r²SCAN+rVV10 potentials and edges of a bulk crystal in our DFT code (12 atoms): 16 s on 16 vCPUs (AMD EPYC).", "HSE06 band edges of a bulk crystal in our DFT code (12 atoms): 9 s on 16 vCPUs (AMD EPYC).", "r²SCAN+rVV10 relaxation of a slab in our DFT code, 3 runs (80 to 188 atoms): 112 to 2,598 s each on 16 vCPUs (Intel Xeon).", "r²SCAN+rVV10 single point of a slab in our DFT code, 2 runs (108 to 188 atoms): 177 to 1,171 s each on 60 vCPUs (Intel Xeon).", "r²SCAN+rVV10 single point of a slab in our DFT code (80 atoms): 246 s on 16 vCPUs (Intel Xeon)."]}